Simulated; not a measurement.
{"material": "R3m MoS₂(0001) on P6₃/mmc K₃P(0001)", "family": "junctions of semiconductors and insulators", "design": {"substrate": "K3P", "film": "MoS2 R3m", "fit": 1}, "method": "One abrupt interface between two stoichiometric slabs in vacuum, at 0 K, with the film strained to the substrate. Indices are on the axes of each space group's standard setting. Each crystal was relaxed beforehand in r²SCAN+rVV10 in VASP. The learned potential PET-MAD ranked its faces and endings, and with D3 chose the arrangement, and but for magnetic metals and some other magnets set the film's thinning and inner displacements and each slab's far face, which DFT holds as they are. r²SCAN+rVV10 in our DFT code (PAW, 480 eV, dipole correction) relaxed up to 6 Å on each side of the interface, and the same atoms of each slab alone, for up to three pairs of endings. The values are those of the pair with the highest work of separation less the cost of its two cuts, which is the potential's less what the bare slabs gain in DFT. Band edges are those of the unstrained bulk crystals in HSE06, plus any spin–orbit shift from r²SCAN in VASP, lined up by the atoms' potentials in each slab's middle, and followed to the interface along any field there.", "check_against_measurements": {"summary": "The valence offsets were compared with published measurements on 103 pairs, whatever face was measured, and the conduction offsets on 40, many of them derived from measured gaps. They were 0.91 and 0.93 eV off (root mean square). Half of the valence offsets were within 0.38 eV, but 19 missed by over 1 eV, and the worst by 3.9 eV. Sorted afterwards, those with a face that is said to be made neutral by a partly filled plane, or with a warning of a field, did no better than predicting no change, and those with a gap of over 6 eV were about 1.2 eV off. The work and the dipole are unchecked. About a fifth of the library was added after this comparison: most of its magnets, ordered alloys and semimetals, every crystal of over 24 atoms, and those with Pr, Nd or a noble gas.", "properties": {"valence offset": {"bar": "missed, with a mean error in a change of 0.92 eV, against a bar of 0.35 and 1.76 for predicting no change", "least_change_taken_as_resolved": "0.95 eV"}, "conduction offset": {"bar": "missed, with a mean error in a change of 0.70 eV, against a bar of 0.35 and 1.42 for predicting no change", "least_change_taken_as_resolved": "0.95 eV"}}}, "known_limit": "Our DFT code often warns that a k-mesh, which is shifted off Γ, lacks the crystal's symmetry. For 107 bulk crystals with that warning, the HSE06 gaps were within 0.1 eV of VASP's. Its effect on the slabs is untested.", "warnings": ["Nothing tests how far the two crystals would react in time, or whether this interface could be grown. Other faces, endings or oxygen contents can give very different values."], "caution": "Some of these results are doubtful; see the notes after them.", "substrate": {"formula": "K3P", "space_group": "P6_3/mmc", "lattice_lengths_A": [5.642, 5.642, 9.967], "face": "(0001)", "cells_in_the_ending": 1, "outer_planes_before_relaxing": "K, KP at 1.7 Å", "on_the_relaxed_bare_face": "each element's outermost atom lies at a depth of 0.0 Å for K and 1.7 Å for P", "hse06_gap_eV": 0.87, "r2scan_rvv10_gap_without_spin_orbit_coupling_eV": 0.59, "spin_orbit_coupling_included": false, "bare_ionisation_energy_eV": 2.48, "bare_electron_affinity_eV": 1.6}, "film": {"formula": "MoS2", "space_group": "R3m", "lattice_lengths_A": [3.178, 3.178, 18.608], "face": "(0001)", "cells_in_the_ending": 1, "outer_planes_before_relaxing": "S, Mo at 1.6 Å", "on_the_relaxed_bare_face": "each element's outermost atom lies at a depth of 0.0 Å for S and 1.5 Å for Mo", "note": "The lattice lengths are the unstrained crystal's, and the bare levels the strained film's.", "hse06_gap_eV": 1.41, "r2scan_rvv10_gap_without_spin_orbit_coupling_eV": 1.02, "spin_orbit_coupling_included": true, "bare_ionisation_energy_eV": 5.85, "bare_electron_affinity_eV": 4.44}, "fit": "3 cells of MoS₂(0001) on 1 of K₃P(0001), with [1-100] along [11-20], in 27.6 Å² and 56 atoms; the film is strained by +2.5% and +2.5% in the plane and −1.0% along its normal", "values": {"valence_offset_eV": -0.62, "conduction_offset_eV": -0.08, "work_of_separation_J_per_m2": 0.54, "shortest_distance_across_A": 3.19, "interface_dipole_eV": 2.76, "alignment": "between types I and II, as the two conduction edges are nearly level"}, "standard_errors": {}, "definitions": {"valence_offset_eV": "The film's valence edge less the substrate's.", "conduction_offset_eV": "The film's conduction edge less the substrate's.", "work_of_separation_J_per_m2": "The energy to part the interface into two relaxed slabs, with the film still strained.", "shortest_distance_across_A": "The shortest distance between an atom of the substrate and one of the film.", "interface_dipole_eV": "How far joining raises the film's levels against the substrate's, from where a common vacuum level puts them."}, "search": ["the learned potential PET-MAD, with D3's dispersion, relaxed 32 placings, and has a work of separation of 0.76 J/m² for this one", "K₃P ends, before relaxing and in one cell of its face, in K, KP at 1.7 Å", "MoS₂ ends, before relaxing and in one cell of its face, in S, Mo at 1.6 Å"], "other_endings": [], "bonding": "shortest distance across 3.19 Å (S–K, the film's atom first); contacts within 1.17 times their covalent radii and 0.7 Å of both atoms' shortest: S–K 10.9 per nm² at 3.19–3.21 Å", "structure": {"cell_A": [[5.642, 0.0, 0.0], [-2.821, 4.886, 0.0], [0.0, 0.0, 61.44]], "symbols": "K K P K K K P K K K P K K K P K K K P K S Mo S S Mo S S Mo S S Mo S S Mo S S Mo S S Mo S S Mo S S Mo S S Mo S S Mo S S Mo S", "substrate_atoms": 20, "positions_from_the_learned_potential_A": [[0.01, 3.26, 6.93], [-2.81, 4.88, 8.67], [2.82, 1.62, 8.69], [-0.0, 3.26, 10.38], [2.82, 1.63, 12.01], [0.0, 0.0, 13.69], [0.0, 3.26, 13.69], [2.82, 1.63, 15.38], [0.0, 3.26, 16.99], [0.0, 0.0, 18.68], [2.82, 1.63, 18.68], [0.0, 3.26, 20.36], [2.82, 1.63, 21.98], [0.0, 0.0, 23.66], [0.0, 3.26, 23.66], [2.82, 1.63, 25.34], [0.0, 3.27, 27.08], [5.63, 0.01, 29.15], [2.8, 1.63, 28.52], [-0.06, 3.26, 30.59], [3.68, 3.28, 54.51], [2.74, 1.66, 52.98], [3.68, 3.29, 51.45], [-0.08, 3.28, 48.42], [4.63, 1.65, 46.89], [-0.08, 3.28, 45.35], [4.63, 1.65, 42.28], [3.69, 3.28, 40.75], [4.62, 1.66, 39.22], [3.68, 3.28, 36.2], [2.75, 1.65, 34.66], [3.67, 3.28, 33.14], [3.68, 0.03, 54.51], [-0.08, 3.28, 52.98], [3.68, 0.03, 51.45], [5.57, 0.02, 48.42], [1.81, 3.28, 46.89], [5.56, 0.03, 45.35], [1.8, 3.28, 42.28], [3.69, 0.03, 40.75], [1.8, 3.28, 39.22], [3.69, 0.03, 36.2], [-0.07, 3.28, 34.66], [3.7, 0.03, 33.14], [0.86, 1.66, 54.51], [5.56, 0.03, 52.98], [0.86, 1.66, 51.45], [2.74, 1.65, 48.42], [1.81, 0.03, 46.89], [2.74, 1.66, 45.35], [1.8, 0.02, 42.28], [0.86, 1.65, 40.75], [1.8, 0.03, 39.22], [0.87, 1.65, 36.2], [5.57, 0.02, 34.67], [0.87, 1.63, 33.14]], "relaxed_positions_A": [[0.01, 3.26, 6.93], [-2.81, 4.88, 8.67], [2.82, 1.62, 8.69], [-0.0, 3.26, 10.38], [2.82, 1.63, 12.01], [0.0, 0.0, 13.69], [0.0, 3.26, 13.69], [2.82, 1.63, 15.38], [0.0, 3.26, 16.99], [0.0, 0.0, 18.68], [2.82, 1.63, 18.68], [0.0, 3.26, 20.36], [2.82, 1.63, 21.98], [0.0, 0.0, 23.66], [0.0, 3.26, 23.66], [2.82, 1.63, 25.34], [-0.0, 3.26, 27.04], [5.62, 0.01, 29.12], [2.81, 1.64, 28.59], [-0.05, 3.27, 30.55], [3.69, 3.28, 54.51], [2.75, 1.65, 52.98], [3.69, 3.28, 51.44], [-0.07, 3.28, 48.42], [4.63, 1.65, 46.89], [-0.07, 3.28, 45.35], [4.63, 1.65, 42.28], [3.69, 3.28, 40.75], [4.63, 1.65, 39.21], [3.69, 3.27, 36.17], [2.75, 1.65, 34.65], [3.68, 3.28, 33.12], [3.69, 0.02, 54.51], [-0.07, 3.28, 52.98], [3.69, 0.02, 51.44], [5.57, 0.02, 48.42], [1.81, 3.28, 46.89], [5.57, 0.02, 45.35], [1.81, 3.28, 42.28], [3.69, 0.02, 40.75], [1.81, 3.28, 39.21], [3.69, 0.02, 36.17], [-0.07, 3.28, 34.65], [3.7, 0.03, 33.13], [0.87, 1.65, 54.51], [5.57, 0.02, 52.98], [0.87, 1.65, 51.44], [2.75, 1.65, 48.42], [1.81, 0.02, 46.89], [2.75, 1.65, 45.35], [1.81, 0.02, 42.28], [0.87, 1.65, 40.75], [1.81, 0.02, 39.21], [0.87, 1.65, 36.17], [5.57, 0.02, 34.65], [0.87, 1.63, 33.13]], "largest_force_eV_per_A": 0.02}, "notes_on_the_results": {"warnings": ["The joined cell has next to no gap in r²SCAN, so the offsets depend on how the states there are filled."]}, "run_times": ["structure search with the learned potential PET-MAD and D3 (56 atoms): 82 s on 16 vCPUs (AMD EPYC).", "r²SCAN+rVV10 potentials and edges of a bulk crystal in our DFT code, 2 runs (3 to 8 atoms): 7 to 9 s each on 16 vCPUs (AMD EPYC).", "HSE06 band edges of a bulk crystal in our DFT code, 2 runs (3 to 8 atoms): 8 to 17 s each on 16 vCPUs (AMD EPYC).", "r²SCAN+rVV10 relaxation of a slab in our DFT code, 3 runs (20 to 56 atoms): 25 to 166 s each on 16 vCPUs (AMD EPYC, Intel Xeon).", "r²SCAN+rVV10 single point of a slab in our DFT code, 3 runs (20 to 56 atoms): 12 to 58 s each on 16 vCPUs (AMD EPYC)."]}